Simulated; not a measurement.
{"material": "Pbcn Mo₂C(101) on Fm-3m ZrO₂(111)", "family": "metals on semiconductors and insulators", "design": {"substrate": "ZrO2 Fm-3m", "film": "Mo2C", "fit": 1}, "method": "One abrupt interface between two stoichiometric slabs in vacuum, at 0 K, with the film strained to the substrate. Indices are on the axes of each space group's standard setting. Each crystal was relaxed beforehand in r²SCAN+rVV10 in VASP. The learned potential PET-MAD ranked its faces and endings, and with D3 chose the arrangement, and but for magnetic metals and some other magnets set the film's thinning and inner displacements and each slab's far face, which DFT holds as they are. r²SCAN+rVV10 in our DFT code (PAW, 480 eV, dipole correction) relaxed up to 6 Å on each side of the interface, and the same atoms of each slab alone, for up to three pairs of endings. The values are those of the pair with the highest work of separation less the cost of its two cuts, which is the potential's less what the bare slabs gain in DFT. Band edges are those of the unstrained bulk crystals in HSE06, plus any spin–orbit shift from r²SCAN in VASP, lined up by the atoms' potentials in each slab's middle, and followed to the interface along any field there.", "check_against_measurements": {"summary": "The barriers were compared with published measurements on 249 pairs, whatever face was measured and with a pair's two barriers related by its measured gap, and were 0.45 eV off for electrons and 0.53 for holes (root mean square), with the largest misses on wide gaps. Their differences between two substrates under one metal beat predicting none, though for electrons only narrowly without the gaps of over 5 eV, but those between two metals on one substrate didn't: they were 0.44 eV off against 0.38, though 70% of those measured at 0.2 eV or more had the right sign. The works were compared with those of 62 pairs, mostly from liquid drops on ceramics or glass and then raised by 28% (the median by which the solid metals' calculated surface energies exceed their liquids' measured surface tensions), and were 0.76 J/m² too high on average, most of all on nitrides, SiC and diamond, and their differences were worse than predicting none (1.04 against 0.54 J/m²). The dipole is unchecked. Where two metals' barriers were calculated to differ by 0.65 eV or more, the measured difference was typically a third of that, so a ranking of metals is the calculation's, and may not hold in real contacts. The 25 electron barriers that were calculated at 0.6 eV or less, with 1.5 eV or more for holes, were 0.5 eV too low on average. About a fifth of the library was added after this comparison: most of its magnets, ordered alloys and semimetals, every crystal of over 24 atoms, and those with Pr, Nd or a noble gas. Eleven electron barriers with those metals, seven of them Cr's, were then 0.77 eV off, or 0.43 without Cr on BN, which was 2.2 eV too low. Three more were stopped unfinished.", "properties": {"electron barrier": {"bar": "missed, with an error in a change of substrate of 0.63 eV, against a bar of 0.40 and 1.31 for predicting no change", "least_change_taken_as_resolved": "0.65 eV"}, "hole barrier": {"bar": "missed, with an error in a change of substrate of 0.80 eV, against a bar of 0.40 and 1.71 for predicting no change", "least_change_taken_as_resolved": "0.8 eV"}}, "failed": {"a barrier's change between two metals on one substrate": "an error of 0.44 eV, against a bar of 0.40 and 0.38 for predicting no change", "work of separation": "an error in a change of 1.04 J/m², against a bar of 0.45 and 0.54 for predicting no change"}}, "known_limit": "Against measurements of liquid metals on crystals with a gap, this method's works of separation did worse than predicting no change. They are those of ideal, clean faces, and can be many times the measured ones, above all on diamond, SiC and nitrides. Our DFT code often warns that a k-mesh, which is shifted off Γ, lacks the crystal's symmetry. For 107 bulk crystals with that warning, the HSE06 gaps were within 0.1 eV of VASP's. Its effect on the slabs is untested.", "warnings": ["Nothing tests whether the two crystals would react, or whether this interface could be grown. Other faces, endings or oxygen contents can give very different values."], "substrate": {"formula": "ZrO2", "space_group": "Fm-3m", "lattice_lengths_A": [5.081, 5.081, 5.081], "face": "(111)", "cells_in_the_ending": 1, "outer_planes_before_relaxing": "O, Zr at 0.7 Å, O at 1.5 Å, O at 2.9 Å", "hse06_gap_eV": 5.0, "r2scan_rvv10_gap_without_spin_orbit_coupling_eV": 3.89, "spin_orbit_coupling_included": true, "bare_ionisation_energy_eV": 7.88, "bare_electron_affinity_eV": 2.88}, "film": {"formula": "Mo2C", "space_group": "Pbcn", "lattice_lengths_A": [4.721, 6.046, 5.207], "face": "(101)", "cells_in_the_ending": 1, "outer_planes_before_relaxing": "Mo₂C₂, Mo₂ at 0.6 Å, Mo₂C₂ at 1.9 Å, Mo₂ at 2.3 Å", "note": "The lattice lengths are the unstrained crystal's, and the bare levels the strained film's.", "bare_work_function_eV": 4.28}, "fit": "1 cell of Mo₂C(101) on 4 of ZrO₂(111), with [010] along [1-21], in 44.7 Å² and 126 atoms; the film is strained by +2.9% and +2.2% in the plane and −1.9% along its normal", "values": {"electron_barrier_eV": 1.39, "hole_barrier_eV": 3.61, "work_of_separation_J_per_m2": 1.86, "shortest_distance_across_A": 2.06, "interface_dipole_eV": 0.01}, "standard_errors": {}, "definitions": {"electron_barrier_eV": "The substrate's conduction edge less the Fermi level.", "hole_barrier_eV": "The Fermi level less the substrate's valence edge.", "work_of_separation_J_per_m2": "The energy to part the interface into two relaxed slabs, with the film still strained.", "shortest_distance_across_A": "The shortest distance between an atom of the substrate and one of the film.", "interface_dipole_eV": "How far joining raises the film's levels against the substrate's, from where a common vacuum level puts them."}, "search": ["the learned potential PET-MAD, with D3's dispersion, relaxed 48 placings of 3 pairs of endings, and has a work of separation of 2.12 J/m² for this one", "ZrO₂ ends, before relaxing and in one cell of its face, in O, Zr at 0.7 Å, O at 1.5 Å, O at 2.9 Å", "Mo₂C ends, before relaxing and in one cell of its face, in Mo₂C₂, Mo₂ at 0.6 Å, Mo₂C₂ at 1.9 Å, Mo₂ at 2.3 Å"], "other_endings": ["in the same DFT with Mo₂C ending in Mo, Mo₂C₂ at 1.3 Å, Mo₂ at 1.7 Å, Mo₂C₂ at 3.1 Å, which ranks 0.13 J/m² behind: electron barrier 1.01 eV, hole barrier 3.99 eV, dipole +0.14 eV and work of separation 1.84 J/m² (its joined cell's furthest atom, of O, moved 0.74 Å)", "in the same DFT with Mo₂C ending in MoC₂, Mo₂ at 0.5 Å, Mo₂C₂ at 1.9 Å, Mo₂ at 2.3 Å, which ranks 0.42 J/m² behind: electron barrier 1.34 eV, hole barrier 3.66 eV, dipole +0.24 eV and work of separation 1.56 J/m² (its joined cell's furthest atom, of O, moved 0.57 Å)"], "bonding": "shortest distance across 2.06 Å (Mo–O, the film's atom first); contacts within 1.17 times their covalent radii and 0.7 Å of both atoms' shortest: Mo–O 8.9 per nm² at 2.06–2.17 Å, C–Zr 4.5 per nm² at 2.49–2.83 Å", "structure": {"cell_A": [[0.0, 6.223, 0.0], [-7.185, 0.0, 0.0], [0.0, 0.0, 44.8]], "symbols": "O Zr O O Zr O O Zr O O Zr O O Zr O O Zr O O Zr O O Zr O O Zr O O Zr O O Zr O O Zr O O Zr O O Zr O O Zr O O Zr O O Zr O O Zr O O Zr O O Zr O O Zr O O Zr O O Zr O O Zr O O Zr O O Zr O O Zr O O Zr O Mo Mo C C Mo Mo Mo Mo C C Mo Mo Mo Mo C C Mo Mo Mo Mo C C Mo Mo Mo Mo C C Mo Mo Mo Mo C C Mo Mo Mo Mo C C Mo Mo", "substrate_atoms": 84, "positions_from_the_learned_potential_A": [[-3.59, 2.07, 6.63], [-3.59, 6.21, 7.42], [-1.79, 1.04, 8.16], [-3.59, 6.22, 9.57], [-1.8, 1.03, 10.32], [-3.59, 2.07, 11.04], [-1.8, 1.04, 12.51], [-3.59, 2.07, 13.25], [-3.59, 0.0, 13.98], [-3.59, 2.07, 15.45], [-3.59, 0.0, 16.18], [-1.8, 1.04, 16.91], [-3.59, 0.0, 18.38], [-1.8, 1.04, 19.11], [-3.59, 2.07, 19.85], [-1.77, 1.05, 21.35], [-3.66, 2.13, 22.08], [-3.57, 6.14, 22.68], [-4.16, 1.72, 24.31], [-3.46, 6.09, 24.8], [-1.89, 1.14, 25.45], [-5.39, 5.19, 6.63], [-5.39, 3.1, 7.42], [-3.59, 4.15, 8.16], [-5.39, 3.11, 9.57], [-3.6, 4.15, 10.32], [-5.39, 5.18, 11.04], [-3.59, 4.15, 12.51], [-5.39, 5.19, 13.25], [-5.39, 3.11, 13.98], [-5.39, 5.19, 15.45], [-5.39, 3.11, 16.18], [-3.59, 4.15, 16.91], [-5.39, 3.11, 18.38], [-3.59, 4.15, 19.11], [-5.39, 5.19, 19.85], [-3.54, 4.11, 21.26], [-5.38, 5.21, 22.0], [-5.26, 3.36, 22.89], [-5.37, 5.36, 24.46], [-5.38, 3.17, 25.09], [-3.44, 4.01, 25.52], [-7.18, 2.07, 6.63], [-0.0, 6.21, 7.42], [-5.39, 1.04, 8.16], [-7.18, 6.22, 9.57], [-5.39, 1.03, 10.32], [-7.18, 2.07, 11.04], [-5.39, 1.04, 12.51], [0.0, 2.07, 13.25], [-0.0, 0.0, 13.98], [0.0, 2.07, 15.45], [-0.0, 0.0, 16.18], [-5.39, 1.04, 16.91], [-0.0, 0.0, 18.38], [-5.39, 1.04, 19.11], [0.0, 2.07, 19.85], [-5.42, 1.14, 21.37], [-0.05, 2.05, 22.01], [-7.12, 6.21, 22.77], [-7.08, 2.16, 24.12], [-7.16, 0.1, 24.92], [-6.19, 1.43, 26.28], [-1.79, 5.19, 6.63], [-1.8, 3.1, 7.42], [-7.18, 4.15, 8.16], [-1.8, 3.11, 9.57], [-0.0, 4.15, 10.32], [-1.8, 5.18, 11.04], [-0.0, 4.15, 12.51], [-1.8, 5.19, 13.25], [-1.8, 3.11, 13.98], [-1.8, 5.19, 15.45], [-1.8, 3.11, 16.18], [-0.0, 4.15, 16.91], [-1.8, 3.11, 18.38], [0.0, 4.15, 19.11], [-1.8, 5.19, 19.85], [-0.04, 4.09, 21.36], [-1.79, 5.16, 21.98], [-1.96, 3.04, 22.95], [-1.68, 5.21, 24.17], [-1.58, 3.18, 25.06], [-7.16, 4.27, 25.75], [-4.81, 1.3, 38.06], [-4.57, 4.35, 37.91], [-6.1, 2.91, 38.17], [-2.52, 4.37, 37.86], [-0.45, 4.21, 37.53], [-0.21, 1.39, 37.4], [-2.57, 2.71, 36.55], [-2.6, 5.88, 36.44], [-4.1, 1.2, 36.22], [-0.5, 5.87, 36.24], [-5.56, 5.81, 36.0], [-5.56, 2.81, 35.93], [-0.69, 1.24, 34.8], [-0.63, 4.31, 34.76], [-2.14, 2.79, 34.52], [-5.71, 4.36, 34.47], [-3.59, 4.36, 34.24], [-3.57, 1.23, 34.21], [-5.87, 2.77, 33.09], [-5.85, 5.88, 33.04], [-0.14, 1.23, 32.79], [-3.74, 5.88, 32.79], [-1.63, 5.9, 32.53], [-1.61, 2.77, 32.5], [-3.89, 1.22, 31.36], [-3.88, 4.37, 31.3], [-5.36, 2.79, 31.09], [-1.75, 4.34, 31.11], [-6.84, 4.38, 30.87], [-6.81, 1.21, 30.79], [-1.98, 2.83, 29.62], [-1.89, 5.89, 29.66], [-3.43, 1.24, 29.31], [-6.97, 5.88, 29.33], [-4.83, 5.84, 29.14], [-4.93, 2.77, 29.11], [-7.16, 1.32, 28.02], [-7.15, 4.38, 27.89], [-1.45, 2.89, 27.57], [-5.14, 4.3, 27.64], [-3.14, 4.3, 27.58], [-2.45, 1.03, 27.49]], "relaxed_positions_A": [[-3.59, 2.07, 6.63], [-3.59, 6.21, 7.42], [-1.79, 1.04, 8.16], [-3.59, 6.22, 9.57], [-1.8, 1.03, 10.32], [-3.59, 2.07, 11.04], [-1.8, 1.04, 12.51], [-3.59, 2.07, 13.25], [-3.59, 0.0, 13.98], [-3.59, 2.07, 15.45], [-3.59, 0.0, 16.18], [-1.8, 1.04, 16.91], [-3.59, 0.0, 18.38], [-1.8, 1.04, 19.11], [-3.59, 2.07, 19.85], [-1.78, 1.06, 21.33], [-3.66, 2.13, 22.12], [-3.54, 6.12, 22.67], [-4.14, 1.73, 24.25], [-3.45, 6.08, 24.83], [-1.92, 1.17, 25.41], [-5.39, 5.19, 6.63], [-5.39, 3.1, 7.42], [-3.59, 4.15, 8.16], [-5.39, 3.11, 9.57], [-3.6, 4.15, 10.32], [-5.39, 5.18, 11.04], [-3.59, 4.15, 12.51], [-5.39, 5.19, 13.25], [-5.39, 3.11, 13.98], [-5.39, 5.19, 15.45], [-5.39, 3.11, 16.18], [-3.59, 4.15, 16.91], [-5.39, 3.11, 18.38], [-3.59, 4.15, 19.11], [-5.39, 5.19, 19.85], [-3.55, 4.1, 21.25], [-5.38, 5.22, 22.05], [-5.29, 3.36, 22.89], [-5.36, 5.42, 24.42], [-5.35, 3.14, 25.11], [-3.44, 4.01, 25.5], [-7.18, 2.07, 6.63], [-0.0, 6.21, 7.42], [-5.39, 1.04, 8.16], [-7.18, 6.22, 9.57], [-5.39, 1.03, 10.32], [-7.18, 2.07, 11.04], [-5.39, 1.04, 12.51], [0.0, 2.07, 13.25], [0.0, 0.0, 13.98], [0.0, 2.07, 15.45], [0.0, 0.0, 16.18], [-5.39, 1.04, 16.91], [0.0, 0.0, 18.38], [-5.39, 1.04, 19.11], [0.0, 2.07, 19.85], [-5.41, 1.14, 21.36], [-0.06, 2.05, 22.03], [-7.15, 6.19, 22.75], [-7.07, 2.14, 24.12], [-7.14, 0.11, 24.98], [-6.14, 1.46, 26.25], [-1.79, 5.19, 6.63], [-1.8, 3.1, 7.42], [-7.18, 4.15, 8.16], [-1.8, 3.11, 9.57], [-0.0, 4.15, 10.32], [-1.8, 5.18, 11.04], [0.0, 4.15, 12.51], [-1.8, 5.19, 13.25], [-1.8, 3.11, 13.98], [-1.8, 5.19, 15.45], [-1.8, 3.11, 16.18], [0.0, 4.15, 16.91], [-1.8, 3.11, 18.38], [0.0, 4.15, 19.11], [-1.8, 5.19, 19.85], [-0.03, 4.09, 21.33], [-1.78, 5.15, 22.01], [-1.93, 3.07, 22.93], [-1.67, 5.21, 24.21], [-1.55, 3.2, 25.07], [-7.1, 4.25, 25.71], [-4.82, 1.27, 38.07], [-4.58, 4.32, 37.93], [-6.12, 2.88, 38.19], [-2.53, 4.34, 37.88], [-0.46, 4.18, 37.54], [-0.22, 1.36, 37.42], [-2.58, 2.68, 36.57], [-2.61, 5.85, 36.45], [-4.11, 1.17, 36.23], [-0.51, 5.83, 36.25], [-5.57, 5.78, 36.02], [-5.57, 2.78, 35.94], [-0.7, 1.21, 34.81], [-0.64, 4.28, 34.78], [-2.16, 2.75, 34.54], [-5.72, 4.32, 34.48], [-3.6, 4.33, 34.25], [-3.58, 1.2, 34.22], [-5.88, 2.74, 33.1], [-5.86, 5.85, 33.06], [-0.16, 1.2, 32.81], [-3.75, 5.85, 32.8], [-1.64, 5.87, 32.55], [-1.63, 2.74, 32.51], [-3.87, 1.23, 31.37], [-3.88, 4.32, 31.36], [-5.36, 2.76, 31.09], [-1.75, 4.32, 31.12], [-6.83, 4.35, 30.81], [-6.82, 1.22, 30.77], [-1.93, 2.8, 29.6], [-1.92, 5.83, 29.66], [-3.4, 1.2, 29.32], [-6.98, 5.88, 29.33], [-4.85, 5.81, 29.14], [-4.9, 2.71, 29.1], [-7.16, 1.3, 28.04], [-7.15, 4.42, 27.87], [-1.42, 2.93, 27.54], [-5.14, 4.31, 27.67], [-3.12, 4.27, 27.59], [-2.42, 1.08, 27.48]], "largest_force_eV_per_A": 0.033}, "run_times": ["structure search with the learned potential PET-MAD and D3 (126 atoms): 461 s on 16 vCPUs (AMD EPYC).", "r²SCAN+rVV10 potentials and edges of a bulk crystal in our DFT code (3 atoms): 3 s on 16 vCPUs (AMD EPYC).", "HSE06 band edges of a bulk crystal in our DFT code (3 atoms): 7 s on 16 vCPUs (Intel Xeon).", "r²SCAN+rVV10 relaxation of a slab in our DFT code, 7 runs (42 to 126 atoms): 43 to 590 s each on 16 vCPUs (AMD EPYC, Intel Xeon).", "r²SCAN+rVV10 single point of a slab in our DFT code, 7 runs (42 to 126 atoms): 36 to 475 s each on 16 vCPUs (AMD EPYC, Intel Xeon)."]}